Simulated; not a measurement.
{"material": "Fd-3m YPt₂(111) on C2/m ZnV₂O₆(10-1)", "family": "metals on semiconductors and insulators", "design": {"substrate": "ZnV2O6", "film": "YPt2", "fit": 1}, "method": "One abrupt interface between two stoichiometric slabs in vacuum, at 0 K, with the film strained to the substrate. Indices are on the axes of each space group's standard setting. Each crystal was relaxed beforehand in r²SCAN+rVV10 in VASP. The learned potential PET-MAD ranked its faces and endings, and with D3 chose the arrangement, and but for magnetic metals and some other magnets set the film's thinning and inner displacements and each slab's far face, which DFT holds as they are. r²SCAN+rVV10 in our DFT code (PAW, 480 eV, dipole correction) relaxed up to 6 Å on each side of the interface, and the same atoms of each slab alone, for up to three pairs of endings. The values are those of the pair with the highest work of separation less the cost of its two cuts, which is the potential's less what the bare slabs gain in DFT. Band edges are those of the unstrained bulk crystals in HSE06, plus any spin–orbit shift from r²SCAN in VASP, lined up by the atoms' potentials in each slab's middle, and followed to the interface along any field there.", "check_against_measurements": {"summary": "The barriers were compared with published measurements on 249 pairs, whatever face was measured and with a pair's two barriers related by its measured gap, and were 0.45 eV off for electrons and 0.53 for holes (root mean square), with the largest misses on wide gaps. Their differences between two substrates under one metal beat predicting none, though for electrons only narrowly without the gaps of over 5 eV, but those between two metals on one substrate didn't: they were 0.44 eV off against 0.38, though 70% of those measured at 0.2 eV or more had the right sign. The works were compared with those of 62 pairs, mostly from liquid drops on ceramics or glass and then raised by 28% (the median by which the solid metals' calculated surface energies exceed their liquids' measured surface tensions), and were 0.76 J/m² too high on average, most of all on nitrides, SiC and diamond, and their differences were worse than predicting none (1.04 against 0.54 J/m²). The dipole is unchecked. Where two metals' barriers were calculated to differ by 0.65 eV or more, the measured difference was typically a third of that, so a ranking of metals is the calculation's, and may not hold in real contacts. The 25 electron barriers that were calculated at 0.6 eV or less, with 1.5 eV or more for holes, were 0.5 eV too low on average. About a fifth of the library was added after this comparison: most of its magnets, ordered alloys and semimetals, every crystal of over 24 atoms, and those with Pr, Nd or a noble gas. Eleven electron barriers with those metals, seven of them Cr's, were then 0.77 eV off, or 0.43 without Cr on BN, which was 2.2 eV too low. Three more were stopped unfinished.", "properties": {"electron barrier": {"bar": "missed, with an error in a change of substrate of 0.63 eV, against a bar of 0.40 and 1.31 for predicting no change", "least_change_taken_as_resolved": "0.65 eV"}, "hole barrier": {"bar": "missed, with an error in a change of substrate of 0.80 eV, against a bar of 0.40 and 1.71 for predicting no change", "least_change_taken_as_resolved": "0.8 eV"}}, "failed": {"a barrier's change between two metals on one substrate": "an error of 0.44 eV, against a bar of 0.40 and 0.38 for predicting no change", "work of separation": "an error in a change of 1.04 J/m², against a bar of 0.45 and 0.54 for predicting no change"}}, "known_limit": "Against measurements of liquid metals on crystals with a gap, this method's works of separation did worse than predicting no change. They are those of ideal, clean faces, and can be many times the measured ones, above all on diamond, SiC and nitrides. Our DFT code often warns that a k-mesh, which is shifted off Γ, lacks the crystal's symmetry. For 107 bulk crystals with that warning, the HSE06 gaps were within 0.1 eV of VASP's. Its effect on the slabs is untested.", "warnings": ["Nothing tests how far the two crystals would react in time, or whether this interface could be grown. Other faces, endings or oxygen contents can give very different values."], "caution": "Some of these results are doubtful; see the notes after them.", "substrate": {"formula": "ZnV2O6", "space_group": "C2/m", "lattice_lengths_A": [9.21, 3.495, 6.505], "face": "(10-1)", "cells_in_the_ending": 1, "outer_planes_before_relaxing": "O, O at 0.4 Å, VO at 0.9 Å, ZnV at 1.3 Å", "on_the_relaxed_bare_face": "each element's outermost atom lies at a depth of 0.0 Å for O, 0.7 Å for V and 1.1 Å for Zn", "hse06_gap_eV": 3.58, "r2scan_rvv10_gap_without_spin_orbit_coupling_eV": 2.41, "spin_orbit_coupling_included": true, "bare_ionisation_energy_eV": 8.52, "bare_electron_affinity_eV": 4.94}, "film": {"formula": "YPt2", "space_group": "Fd-3m", "lattice_lengths_A": [7.633, 7.633, 7.633], "face": "(111)", "cells_in_the_ending": 1, "outer_planes_before_relaxing": "Y, Pt at 0.6 Å, Y at 1.1 Å, Pt₃ at 2.8 Å", "on_the_relaxed_bare_face": "each element's outermost atom lies at a depth of 0.0 Å for Y and 0.6 Å for Pt", "note": "The lattice lengths are the unstrained crystal's, and the bare levels the strained film's.", "bare_work_function_eV": 3.67}, "fit": "4 cells of YPt₂(111) on 3 of ZnV₂O₆(10-1), with [1-21] along [101], in 94.1 Å² and 234 atoms; the film is strained by −2.9% and −4.0% in the plane and +2.7% along its normal", "values": {"electron_barrier_eV": 0.47, "hole_barrier_eV": 3.11, "work_of_separation_J_per_m2": 2.92, "shortest_distance_across_A": 2.12, "interface_dipole_eV": -1.75}, "standard_errors": {"electron_barrier_eV": 0.2, "hole_barrier_eV": 0.2, "interface_dipole_eV": 0.2}, "definitions": {"electron_barrier_eV": "The substrate's conduction edge less the Fermi level.", "hole_barrier_eV": "The Fermi level less the substrate's valence edge.", "work_of_separation_J_per_m2": "The energy to part the interface into two relaxed slabs, with the film still strained.", "shortest_distance_across_A": "The shortest distance between an atom of the substrate and one of the film.", "interface_dipole_eV": "How far joining raises the film's levels against the substrate's, from where a common vacuum level puts them.", "standard_errors": "Rough allowances for tied endings, a field in a slab, charge in r²SCAN's bands or a semimetal's gap on the k-mesh. They aren't statistical, and leave out the method's own error."}, "search": ["the learned potential PET-MAD, with D3's dispersion, relaxed 48 placings of 3 pairs of endings, and has a work of separation of 3.00 J/m² for this one", "ZnV₂O₆ ends, before relaxing and in one cell of its face, in O, O at 0.4 Å, VO at 0.9 Å, ZnV at 1.3 Å", "YPt₂ ends, before relaxing and in one cell of its face, in Y, Pt at 0.6 Å, Y at 1.1 Å, Pt₃ at 2.8 Å"], "other_endings": ["in the same DFT with YPt₂ ending in Y, Pt₃ at 1.7 Å, which ranks 0.37 J/m² behind: electron barrier 0.43 eV, hole barrier 3.16 eV, dipole −2.75 eV and work of separation 2.48 J/m², with a bare work function of 2.62 eV for YPt₂ and Y–O nearest across (its joined cell's furthest atom, of Zn, moved 2.09 Å; less sure, for charge in r²SCAN's own bands and a rearranged joined cell)"], "bonding": "shortest distance across 2.12 Å (Pt–O, the film's atom first); contacts within 1.17 times their covalent radii and 0.7 Å of both atoms' shortest: Pt–O 1.1 per nm² at 2.12 Å, Y–O 24.4 per nm² at 2.14–2.76 Å, Pt–V 1.1 per nm² at 2.31 Å, Pt–Zn 1.1 per nm² at 2.52 Å, Y–Zn 1.1 per nm² at 2.91 Å", "structure": {"cell_A": [[0.0, 8.976, 0.0], [-10.486, 0.0, 0.0], [0.0, 0.0, 44.8]], "symbols": "O O O V Zn V O O O O O O V Zn V O O O O O O V Zn V O O O O O O V Zn V O O O O O O V Zn V O O O O O O V Zn V O O O O O O V Zn V O O O O O O V Zn V O O O O O O V Zn V O O O O O O V Zn V O O O O O O V Zn V O O O O O O V Zn V O O O O O O V Zn V O O O O O O V Zn V O O O O O O V Zn V O O O O O O V Zn V O O O O O O V Zn V O O O O O O V Zn V O O O Pt Pt Pt Y Pt Y Pt Pt Pt Y Pt Y Pt Pt Pt Y Pt Y Pt Pt Pt Y Pt Y Pt Pt Pt Y Pt Y Pt Pt Pt Y Pt Y Pt Pt Pt Y Pt Y Pt Pt Pt Y Pt Y Pt Pt Pt Y Pt Y Pt Pt Pt Y Pt Y Pt Pt Pt Y Pt Y Pt Pt Pt Y Pt Y", "substrate_atoms": 162, "positions_from_the_learned_potential_A": [[-5.21, 5.87, 6.92], [-3.5, 3.95, 7.06], [-5.19, 8.54, 7.45], [-5.36, 3.99, 7.6], [-3.5, 1.22, 7.97], [-5.21, 7.05, 8.13], [-5.23, 2.17, 7.71], [-3.48, 6.85, 8.72], [-5.34, 4.51, 9.15], [-6.98, 0.5, 9.79], [-5.23, 7.35, 10.21], [-7.01, 2.96, 10.73], [-6.99, 7.14, 10.76], [-5.24, 4.26, 11.04], [-3.5, 1.38, 11.23], [-3.5, 5.58, 11.3], [-5.25, 1.2, 11.78], [-3.5, 8.1, 12.16], [-5.24, 3.81, 12.91], [-3.5, 1.74, 13.29], [-5.24, 6.36, 13.77], [-5.24, 1.59, 13.85], [-3.5, 7.67, 14.08], [-5.24, 4.78, 14.3], [-5.24, 0.0, 14.38], [-3.5, 4.62, 14.86], [-5.24, 2.55, 15.24], [-6.99, 7.24, 15.99], [-5.24, 5.17, 16.37], [-6.99, 0.81, 16.85], [-6.99, 5.01, 16.92], [-5.24, 2.12, 17.15], [-3.5, 8.2, 17.38], [-3.5, 3.43, 17.45], [-5.24, 8.05, 17.93], [-3.5, 5.98, 18.31], [-5.24, 1.69, 19.06], [-3.49, 8.59, 19.5], [-5.08, 4.11, 20.23], [-5.23, 8.39, 20.04], [-3.6, 5.47, 20.15], [-5.23, 2.47, 20.53], [-5.2, 6.77, 20.59], [-3.52, 2.35, 21.36], [-5.27, 0.39, 21.38], [-6.89, 5.18, 22.34], [-5.34, 2.58, 23.34], [-7.28, 7.63, 23.53], [-7.15, 2.72, 23.09], [-5.91, 8.83, 24.22], [-3.67, 6.14, 24.64], [-2.93, 0.98, 23.7], [-5.73, 5.91, 24.99], [-3.51, 2.48, 25.72], [-1.71, 5.87, 6.92], [-0.0, 3.95, 7.06], [-1.69, 8.54, 7.45], [-1.87, 3.99, 7.6], [-0.0, 1.22, 7.97], [-1.72, 7.05, 8.13], [-1.73, 2.17, 7.71], [-10.47, 6.85, 8.72], [-1.85, 4.51, 9.15], [-3.48, 0.5, 9.79], [-1.74, 7.35, 10.21], [-3.51, 2.96, 10.73], [-3.49, 7.14, 10.76], [-1.74, 4.26, 11.04], [-0.0, 1.38, 11.23], [-0.0, 5.58, 11.3], [-1.75, 1.2, 11.78], [-0.0, 8.1, 12.16], [-1.75, 3.81, 12.91], [-0.0, 1.74, 13.29], [-1.75, 6.36, 13.77], [-1.75, 1.59, 13.85], [0.0, 7.67, 14.08], [-1.75, 4.78, 14.3], [-1.75, 0.0, 14.38], [0.0, 4.62, 14.86], [-1.75, 2.55, 15.24], [-3.5, 7.24, 15.99], [-1.75, 5.17, 16.37], [-3.5, 0.81, 16.85], [-3.5, 5.01, 16.92], [-1.75, 2.12, 17.15], [-0.0, 8.2, 17.38], [-0.0, 3.43, 17.45], [-1.75, 8.05, 17.93], [-0.0, 5.98, 18.31], [-1.75, 1.69, 19.06], [-0.02, 8.56, 19.45], [-2.1, 4.14, 20.16], [-1.75, 8.36, 19.96], [-10.32, 5.83, 20.26], [-1.82, 2.53, 20.49], [-1.77, 6.8, 20.57], [-0.11, 2.62, 21.1], [-1.66, 0.43, 21.33], [-3.68, 4.43, 23.97], [-1.72, 3.16, 23.13], [-4.04, 7.77, 24.19], [-3.49, 2.56, 23.22], [-1.23, 0.14, 23.19], [-0.01, 5.9, 23.81], [-10.27, 1.43, 23.78], [-1.59, 6.12, 24.76], [-10.23, 3.96, 24.68], [-8.7, 5.87, 6.92], [-6.99, 3.95, 7.06], [-8.68, 8.54, 7.45], [-8.86, 3.99, 7.6], [-6.99, 1.22, 7.97], [-8.71, 7.05, 8.13], [-8.72, 2.17, 7.71], [-6.97, 6.85, 8.72], [-8.84, 4.51, 9.15], [-10.47, 0.5, 9.79], [-8.73, 7.35, 10.21], [-0.02, 2.96, 10.73], [-10.48, 7.14, 10.76], [-8.73, 4.26, 11.04], [-6.99, 1.38, 11.23], [-7.0, 5.58, 11.3], [-8.74, 1.2, 11.78], [-6.99, 8.1, 12.16], [-8.74, 3.81, 12.91], [-6.99, 1.74, 13.29], [-8.74, 6.36, 13.77], [-8.74, 1.59, 13.85], [-6.99, 7.67, 14.08], [-8.74, 4.78, 14.3], [-8.74, 0.0, 14.38], [-6.99, 4.62, 14.86], [-8.74, 2.55, 15.24], [-10.49, 7.24, 15.99], [-8.74, 5.17, 16.37], [-10.49, 0.81, 16.85], [-10.49, 5.01, 16.92], [-8.74, 2.12, 17.15], [-6.99, 8.2, 17.38], [-6.99, 3.43, 17.45], [-8.74, 8.05, 17.93], [-6.99, 5.98, 18.31], [-8.74, 1.69, 19.06], [-6.97, 8.6, 19.49], [-8.69, 4.3, 19.95], [-8.73, 8.9, 19.77], [-7.07, 5.78, 20.29], [-8.75, 2.77, 20.55], [-8.7, 6.95, 20.56], [-6.93, 2.48, 21.16], [-8.83, 0.58, 21.33], [-0.06, 5.28, 22.26], [-8.76, 3.29, 22.43], [-10.32, 7.78, 23.45], [-10.43, 2.97, 23.06], [-8.7, 7.8, 22.23], [-7.19, 5.78, 23.86], [-7.57, 1.25, 23.76], [-8.86, 6.05, 24.59], [-7.43, 3.81, 24.66], [-10.09, 2.08, 37.88], [-2.2, 2.08, 37.87], [-0.9, 8.84, 37.86], [-8.77, 8.82, 36.66], [-8.77, 2.82, 35.67], [-0.91, 1.33, 35.18], [-7.46, 3.57, 33.47], [-10.08, 3.56, 33.47], [-8.77, 1.32, 33.47], [-0.91, 1.32, 31.82], [-8.76, 8.83, 31.27], [-8.77, 2.85, 30.24], [-2.22, 0.57, 28.93], [-10.13, 0.61, 29.11], [-0.83, 2.88, 28.52], [-8.84, 3.38, 26.46], [-0.66, 0.89, 26.62], [-8.92, 8.85, 24.94], [-4.85, 2.08, 37.88], [-7.44, 2.08, 37.87], [-6.15, 8.84, 37.86], [-3.53, 8.82, 36.66], [-3.53, 2.82, 35.67], [-6.15, 1.33, 35.18], [-2.22, 3.57, 33.47], [-4.84, 3.56, 33.47], [-3.53, 1.32, 33.47], [-6.15, 1.32, 31.82], [-3.5, 8.85, 31.26], [-3.53, 2.82, 30.86], [-7.47, 0.63, 29.01], [-4.89, 0.7, 29.09], [-6.32, 2.88, 28.27], [-3.53, 2.84, 27.83], [-6.21, 0.76, 26.56], [-3.42, 0.28, 25.74], [-2.23, 6.57, 37.88], [-4.82, 6.57, 37.87], [-3.53, 4.35, 37.86], [-0.9, 4.33, 36.66], [-0.91, 7.31, 35.67], [-3.53, 5.82, 35.18], [-10.08, 8.05, 33.47], [-2.22, 8.05, 33.47], [-0.9, 5.81, 33.47], [-3.53, 5.81, 31.82], [-0.78, 4.22, 31.19], [-0.9, 7.32, 30.56], [-4.9, 5.0, 29.14], [-2.25, 5.07, 29.2], [-3.63, 7.34, 29.09], [-1.02, 7.1, 27.03], [-3.53, 5.77, 26.97], [-1.8, 3.87, 25.34], [-7.47, 6.57, 37.88], [-10.06, 6.57, 37.87], [-8.77, 4.35, 37.86], [-6.15, 4.33, 36.66], [-6.15, 7.31, 35.67], [-8.77, 5.82, 35.18], [-4.84, 8.05, 33.47], [-7.46, 8.05, 33.47], [-6.15, 5.81, 33.47], [-8.77, 5.81, 31.82], [-6.29, 4.22, 31.2], [-6.19, 7.31, 30.54], [-10.14, 5.16, 28.82], [-7.5, 5.11, 28.83], [-8.78, 7.35, 29.1], [-6.09, 7.02, 27.02], [-8.84, 6.3, 26.68], [-5.4, 3.68, 25.4]], "relaxed_positions_A": [[-5.21, 5.87, 6.92], [-3.5, 3.95, 7.06], [-5.19, 8.54, 7.45], [-5.36, 3.99, 7.6], [-3.5, 1.22, 7.97], [-5.21, 7.05, 8.13], [-5.23, 2.17, 7.71], [-3.48, 6.85, 8.72], [-5.34, 4.51, 9.15], [-6.98, 0.5, 9.79], [-5.23, 7.35, 10.21], [-7.01, 2.96, 10.73], [-6.99, 7.14, 10.76], [-5.24, 4.26, 11.04], [-3.5, 1.38, 11.23], [-3.5, 5.58, 11.3], [-5.25, 1.2, 11.78], [-3.5, 8.1, 12.16], [-5.24, 3.81, 12.91], [-3.5, 1.74, 13.29], [-5.24, 6.36, 13.77], [-5.24, 1.59, 13.85], [-3.5, 7.67, 14.08], [-5.24, 4.78, 14.3], [-5.24, 0.0, 14.38], [-3.5, 4.62, 14.86], [-5.24, 2.55, 15.24], [-6.99, 7.24, 15.99], [-5.24, 5.17, 16.37], [-6.99, 0.81, 16.85], [-6.99, 5.01, 16.92], [-5.24, 2.12, 17.15], [-3.5, 8.2, 17.38], [-3.5, 3.43, 17.45], [-5.24, 8.05, 17.93], [-3.5, 5.98, 18.31], [-5.24, 1.69, 19.06], [-3.49, 8.58, 19.46], [-5.08, 4.15, 20.21], [-5.24, 8.42, 20.04], [-3.59, 5.54, 20.19], [-5.23, 2.51, 20.52], [-5.19, 6.79, 20.6], [-3.53, 2.37, 21.34], [-5.27, 0.41, 21.38], [-6.89, 5.22, 22.33], [-5.35, 2.6, 23.29], [-7.26, 7.66, 23.53], [-7.16, 2.72, 23.1], [-5.9, 8.82, 24.28], [-3.6, 6.11, 24.69], [-2.96, 1.01, 23.74], [-5.72, 5.91, 24.99], [-3.5, 2.47, 25.79], [-1.71, 5.87, 6.92], [-0.0, 3.95, 7.06], [-1.69, 8.54, 7.45], [-1.87, 3.99, 7.6], [-0.0, 1.22, 7.97], [-1.72, 7.05, 8.13], [-1.73, 2.17, 7.71], [-10.47, 6.85, 8.72], [-1.85, 4.51, 9.15], [-3.48, 0.5, 9.79], [-1.74, 7.35, 10.21], [-3.51, 2.96, 10.73], [-3.49, 7.14, 10.76], [-1.74, 4.26, 11.04], [-0.0, 1.38, 11.23], [-0.0, 5.58, 11.3], [-1.75, 1.2, 11.78], [0.0, 8.1, 12.16], [-1.75, 3.81, 12.91], [0.0, 1.74, 13.29], [-1.75, 6.36, 13.77], [-1.75, 1.59, 13.85], [0.0, 7.67, 14.08], [-1.75, 4.78, 14.3], [-1.75, 0.0, 14.38], [0.0, 4.62, 14.86], [-1.75, 2.55, 15.24], [-3.5, 7.24, 15.99], [-1.75, 5.17, 16.37], [-3.5, 0.81, 16.85], [-3.5, 5.01, 16.92], [-1.75, 2.12, 17.15], [0.0, 8.2, 17.38], [0.0, 3.43, 17.45], [-1.75, 8.05, 17.93], [0.0, 5.98, 18.31], [-1.75, 1.69, 19.06], [-0.04, 8.54, 19.43], [-2.1, 4.17, 20.12], [-1.75, 8.39, 19.99], [-10.33, 5.87, 20.28], [-1.83, 2.57, 20.48], [-1.79, 6.81, 20.59], [-0.11, 2.65, 21.06], [-1.66, 0.44, 21.36], [-3.66, 4.41, 23.99], [-1.72, 3.18, 23.06], [-3.97, 7.75, 24.26], [-3.49, 2.56, 23.2], [-1.29, 0.09, 23.24], [0.02, 5.87, 23.8], [-10.29, 1.42, 23.71], [-1.57, 6.08, 24.77], [-10.19, 3.97, 24.6], [-8.7, 5.87, 6.92], [-6.99, 3.95, 7.06], [-8.68, 8.54, 7.45], [-8.86, 3.99, 7.6], [-6.99, 1.22, 7.97], [-8.71, 7.05, 8.13], [-8.72, 2.17, 7.71], [-6.97, 6.85, 8.72], [-8.84, 4.51, 9.15], [-10.47, 0.5, 9.79], [-8.73, 7.35, 10.21], [-0.02, 2.96, 10.73], [-10.48, 7.14, 10.76], [-8.73, 4.26, 11.04], [-6.99, 1.38, 11.23], [-7.0, 5.58, 11.3], [-8.74, 1.2, 11.78], [-6.99, 8.1, 12.16], [-8.74, 3.81, 12.91], [-6.99, 1.74, 13.29], [-8.74, 6.36, 13.77], [-8.74, 1.59, 13.85], [-6.99, 7.67, 14.08], [-8.74, 4.78, 14.3], [-8.74, 0.0, 14.38], [-6.99, 4.62, 14.86], [-8.74, 2.55, 15.24], [-10.49, 7.24, 15.99], [-8.74, 5.17, 16.37], [-10.49, 0.81, 16.85], [-10.49, 5.01, 16.92], [-8.74, 2.12, 17.15], [-6.99, 8.2, 17.38], [-6.99, 3.43, 17.45], [-8.74, 8.05, 17.93], [-6.99, 5.98, 18.31], [-8.74, 1.69, 19.06], [-6.95, 8.59, 19.47], [-8.67, 4.35, 19.92], [-8.73, 8.91, 19.78], [-7.03, 5.81, 20.31], [-8.74, 2.82, 20.52], [-8.69, 6.97, 20.56], [-6.92, 2.5, 21.15], [-8.82, 0.59, 21.34], [-0.05, 5.28, 22.24], [-8.75, 3.3, 22.4], [-10.34, 7.75, 23.43], [-10.43, 2.94, 23.01], [-8.7, 7.81, 22.24], [-7.17, 5.8, 23.87], [-7.61, 1.28, 23.81], [-8.83, 6.09, 24.61], [-7.41, 3.86, 24.61], [-10.1, 2.18, 37.94], [-2.21, 2.18, 37.94], [-0.91, 8.94, 37.92], [-8.78, 8.92, 36.72], [-8.78, 2.92, 35.74], [-0.91, 1.42, 35.25], [-7.47, 3.66, 33.54], [-10.09, 3.66, 33.53], [-8.78, 1.42, 33.54], [-0.91, 1.42, 31.88], [-8.75, 8.94, 31.32], [-8.78, 2.97, 30.31], [-2.21, 0.82, 29.11], [-10.12, 0.77, 29.15], [-0.74, 3.01, 28.21], [-8.82, 3.45, 26.45], [-0.67, 0.78, 26.67], [-8.98, 8.83, 24.95], [-4.86, 2.18, 37.94], [-7.45, 2.18, 37.94], [-6.16, 8.94, 37.92], [-3.53, 8.92, 36.72], [-3.54, 2.92, 35.74], [-6.16, 1.42, 35.25], [-2.22, 3.66, 33.54], [-4.85, 3.66, 33.53], [-3.54, 1.42, 33.54], [-6.16, 1.42, 31.88], [-3.54, 8.88, 31.3], [-3.54, 2.91, 30.92], [-7.46, 0.76, 29.04], [-4.89, 0.84, 29.13], [-6.34, 3.0, 28.18], [-3.52, 2.99, 27.87], [-6.22, 0.78, 26.6], [-3.43, 0.26, 25.83], [-2.24, 6.67, 37.94], [-4.83, 6.67, 37.94], [-3.53, 4.45, 37.92], [-0.91, 4.43, 36.72], [-0.92, 7.41, 35.74], [-3.54, 5.91, 35.25], [-10.09, 8.15, 33.54], [-2.23, 8.15, 33.53], [-0.91, 5.9, 33.54], [-3.54, 5.91, 31.88], [-0.79, 4.28, 31.26], [-0.91, 7.42, 30.56], [-4.87, 5.13, 29.25], [-2.23, 5.16, 29.27], [-3.56, 7.5, 29.03], [-1.03, 6.99, 26.98], [-3.55, 5.8, 26.98], [-1.76, 3.78, 25.31], [-7.48, 6.67, 37.94], [-10.07, 6.67, 37.94], [-8.78, 4.45, 37.92], [-6.16, 4.43, 36.72], [-6.16, 7.41, 35.74], [-8.78, 5.91, 35.25], [-4.85, 8.15, 33.54], [-7.47, 8.15, 33.53], [-6.16, 5.9, 33.54], [-8.78, 5.91, 31.88], [-6.3, 4.29, 31.26], [-6.18, 7.41, 30.54], [-10.11, 5.24, 28.92], [-7.48, 5.22, 28.88], [-8.78, 7.47, 29.14], [-6.09, 7.01, 27.01], [-8.83, 6.3, 26.72], [-5.38, 3.65, 25.39]], "largest_force_eV_per_A": 0.078}, "notes_on_the_results": {"warnings": ["The Fermi level has reached r²SCAN's own conduction band, whose carriers hold it back, so the barriers are less sure. The edges are read just behind the relaxed atoms.", "The joined cell has rearranged, moving an atom of O in ZnV₂O₆ by 2.0 Å and an atom of Y in YPt₂ by 1.3 Å, and another search could end elsewhere.", "The crystals have begun to react or mix, and the values include that. These atoms have lost at least half of their shortest bonds to their own crystal, and are bonded to the other: 1 O of ZnV₂O₆ (from V to Y)."]}, "run_times": ["structure search with the learned potential PET-MAD and D3 (234 atoms): 1,317 s on 16 vCPUs (AMD EPYC).", "r²SCAN+rVV10 potentials and edges of a bulk crystal in our DFT code (9 atoms): 8 s on 16 vCPUs (AMD EPYC).", "HSE06 band edges of a bulk crystal in our DFT code (9 atoms): 9 s on 16 vCPUs (AMD EPYC).", "r²SCAN+rVV10 relaxation of a slab in our DFT code, 4 runs (72 to 234 atoms): 111 to 1,842 s each on 16 vCPUs (AMD EPYC, Intel Xeon).", "r²SCAN+rVV10 single point of a slab in our DFT code, 2 runs (234 atoms): 1,048 to 1,825 s each on 60 vCPUs (Intel Xeon).", "r²SCAN+rVV10 single point of a slab in our DFT code, 2 runs (72 to 162 atoms): 118 to 190 s each on 16 vCPUs (AMD EPYC, Intel Xeon).", "r²SCAN+rVV10 relaxation of a slab in our DFT code (72 atoms): 463 s on 16 vCPUs (AMD EPYC).", "r²SCAN+rVV10 single point of a slab in our DFT code (72 atoms): 507 s on 16 vCPUs (AMD EPYC)."]}